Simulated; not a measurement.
{"series": "Local modes of Sc_Hf–Si_Hf(-1) across hosts", "what_changes": "the host", "about": "These values are gathered from the members' own records, and the series may have further members that aren't given here. A pair of members is compared in the methods that have both. The methods disagree on it if two put it in opposite orders, each by more than any stated margin, and it's otherwise too close to tell if one is within that margin. Signs are counted likewise. A percentage is null where the mean size is within the margin. Agreement between methods doesn't show that they're right.", "quantities": [{"quantity": "the harmonic wavenumber of the highest local vibrational mode of the defect's light atoms and their neighbours, in cm⁻¹", "methods_and_checks": ["Plane-wave PAW DFT in VASP, by finite displacements, in cells of 64 to 224 sites. Each method relaxes the defect itself, on one fixed lattice. A mode counts as local only outside the host's phonon bands, so a defect with none may still vibrate faster than one whose mode lies in a gap between them. Another method's value is for the mode that is highest in r²SCAN, though it may not be that method's own highest. It's r²SCAN's value times their ratio, which may be from a smaller cell or fewer k-points. A small v is a vacancy. For modes of heavier atoms, r²SCAN passed a check against 45 measured lines in semiconductors, with none in an oxide. It found no mode for one. Its harmonic values of the rest were 2.0% off on average and 9% at worst, and its changes between defects in one host were 8% off, with the right sign in 269 of the 270 that were over 3%. HSE06 was about 2% off, and PBEsol and RPBE 3 to 4% too low."], "members": [{"member": "Hf₀.₅Zr₀.₅O₂ in hafnia's polar orthorhombic form, with Hf and Zr in alternate (001) planes", "note": "In r²SCAN it lies 13% above the host's phonon bands. The light atom with the largest share is Si (18%), which is nearest to O at 1.65 Å and O at 1.67 Å. Its form may be metastable in r²SCAN.", "r²SCAN": 885.0, "HSE06": 895.0, "PBEsol": 839.0}, {"member": "monoclinic HfO₂", "note": "In r²SCAN it lies 18% above the host's phonon bands. The light atom with the largest share is Si (18%), which is nearest to O at 1.63 Å and O at 1.67 Å.", "r²SCAN": 967.0, "HSE06": 966.0, "PBEsol": 935.0, "RPBE": 948.0}, {"member": "polar orthorhombic HfO₂", "note": "In r²SCAN it lies 8% above the host's phonon bands. The light atom with the largest share is Si (31%), which is nearest to O at 1.67 Å and O at 1.67 Å. Its form may be metastable in r²SCAN.", "r²SCAN": 850.0, "HSE06": 862.0}], "agreement": {"margin": 10.0, "all methods": {"on_each_member's_sign": {"agree": 3, "disagree": 0}, "on_each_pair's_order": {"agree": 3, "disagree": 0}}, "HSE06 against r²SCAN": {"on_each_member's_sign": {"agree": 3, "disagree": 0}, "on_each_pair's_order": {"agree": 3, "disagree": 0}, "mean_difference": 7.0, "mean_absolute_difference_as_percent_of_the_mean_size": 0.9, "mean_absolute_difference_in_changes_between_members_as_percent_of_their_mean_size": 11.1}, "PBEsol against r²SCAN": {"on_each_member's_sign": {"agree": 2, "disagree": 0}, "on_each_pair's_order": {"agree": 1, "disagree": 0}, "mean_difference": -39.0, "mean_absolute_difference_as_percent_of_the_mean_size": 4.2, "mean_absolute_difference_in_changes_between_members_as_percent_of_their_mean_size": 17.1}}}]}